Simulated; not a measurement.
{"formula": "Y2O(CN2)2", "space_group": "C2/c", "property": "elastic stiffness", "method": {"name": "r²SCAN, from the stresses under strains of about 1% with the atoms relaxed, at 0 K", "program": "dft", "known_error": "In our tests of r²SCAN on semiconductors and insulators without moments, the bulk modulus was typically 6% from the measured one (167 crystals), and the shear modulus 4%, mostly too high (57)."}, "notes": ["The constants are the independent ones, in Voigt's notation, with x along a and y in the plane of a and b.", "The first three moduli are a polycrystal's, as Hill's means of Reuss's and Voigt's bounds, and they give the sound speeds and the Debye temperature. The hydrostatic bulk modulus is a single crystal's, in the limit of zero pressure. The minimum conductivity is Cahill's estimate of what vibrations alone would carry in the same solid fully disordered, at high temperature, and isn't the crystal's.", "An elastically stable crystal can still have unstable vibrations.", "The remaining notes are on the crystal's structure and ground state.", "The gap in r²SCAN is typically 20 to 30% too narrow, by our tests."], "values": {"bulk_modulus_GPa": 120, "shear_modulus_GPa": 57.0, "young_modulus_GPa": 148, "poisson_ratio": 0.3, "elastically_stable": true, "elastic_constants_GPa": {"C11": 200, "C12": 78.1, "C13": 80.0, "C22": 199, "C23": 75.8, "C33": 216, "C44": 58.8, "C55": 58.3, "C66": 45.0, "C15": 12.6, "C25": 3.0, "C35": 1.1, "C46": 7.2}, "density_g_per_cm3": 4.27, "hydrostatic_bulk_modulus_GPa": 120, "bulk_modulus_bounds_GPa": [120, 120], "shear_modulus_bounds_GPa": [56.1, 57.8], "universal_anisotropy_index": 0.16, "bulk_over_shear_modulus": 2.11, "young_moduli_along_x_y_z_GPa": [154, 158, 172], "linear_compressibilities_along_x_y_z_per_TPa": [2.88, 2.94, 2.54], "longitudinal_sound_speed_km_per_s": 6.78, "transverse_sound_speed_km_per_s": 3.65, "mean_sound_speed_km_per_s": 4.08, "debye_temperature_K": 533, "minimum_lattice_thermal_conductivity_W_per_m_K": 1.5}, "structure": {"cell": {"a": 12.813, "b": 5.879, "c": 5.833, "beta": 104.06}, "sites": [["Y", "8f", 0.0994, 0.2126, 0.0754], ["C", "8f", 0.1537, 0.2782, 0.6091], ["O", "4e", 0, 0.9694, 0.25], ["N", "8f", 0.0927, 0.3904, 0.4553], ["N", "8f", 0.2096, 0.1583, 0.7619]], "relaxed_in": "r²SCAN", "starting_structure": "a guess, made by putting other elements into another crystal's structure, and relaxing or resizing it with learned potentials"}, "ground_state": {"method": "r²SCAN", "program": "dft", "energy_above_hull_meV_per_atom": 46, "magnetic_order": "none"}, "run_times": {"this_property": ["r²SCAN relaxation in a fixed cell for the elastic constants, 9 runs (18 atoms, 84 k-points): from 7 s (2 steps) to 40 s (5 steps) on 16 vCPUs (AMD EPYC), summing to 2.2 min."]}}